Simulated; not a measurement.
{"material": "Imm2 Cu₂SnTe₃(010) on F-43m SiC(110)", "family": "metals on semiconductors and insulators", "design": {"substrate": "SiC", "film": "Cu2SnTe3", "fit": 1}, "method": "One abrupt interface between two stoichiometric slabs in vacuum, at 0 K, with the film strained to the substrate. Indices are on the axes of each space group's standard setting. Each crystal was relaxed beforehand in r²SCAN+rVV10 in VASP. The learned potential PET-MAD ranked its faces and endings, and with D3 chose the arrangement, and but for magnetic metals and some other magnets set the film's thinning and inner displacements and each slab's far face, which DFT holds as they are. r²SCAN+rVV10 in our DFT code (PAW, 480 eV, dipole correction) relaxed up to 6 Å on each side of the interface, and the same atoms of each slab alone, for up to three pairs of endings. The values are those of the pair with the highest work of separation less the cost of its two cuts, which is the potential's less what the bare slabs gain in DFT. Band edges are those of the unstrained bulk crystals in HSE06, plus any spin–orbit shift from r²SCAN in VASP, lined up by the atoms' potentials in each slab's middle, and followed to the interface along any field there.", "check_against_measurements": {"summary": "The barriers were compared with published measurements on 249 pairs, whatever face was measured and with a pair's two barriers related by its measured gap, and were 0.45 eV off for electrons and 0.53 for holes (root mean square), with the largest misses on wide gaps. Their differences between two substrates under one metal beat predicting none, though for electrons only narrowly without the gaps of over 5 eV, but those between two metals on one substrate didn't: they were 0.44 eV off against 0.38, though 70% of those measured at 0.2 eV or more had the right sign. The works were compared with those of 62 pairs, mostly from liquid drops on ceramics or glass and then raised by 28% (the median by which the solid metals' calculated surface energies exceed their liquids' measured surface tensions), and were 0.76 J/m² too high on average, most of all on nitrides, SiC and diamond, and their differences were worse than predicting none (1.04 against 0.54 J/m²). The dipole is unchecked. Where two metals' barriers were calculated to differ by 0.65 eV or more, the measured difference was typically a third of that, so a ranking of metals is the calculation's, and may not hold in real contacts. The 25 electron barriers that were calculated at 0.6 eV or less, with 1.5 eV or more for holes, were 0.5 eV too low on average. About a fifth of the library was added after this comparison: most of its magnets, ordered alloys and semimetals, every crystal of over 24 atoms, and those with Pr, Nd or a noble gas. Eleven electron barriers with those metals, seven of them Cr's, were then 0.77 eV off, or 0.43 without Cr on BN, which was 2.2 eV too low. Three more were stopped unfinished.", "properties": {"electron barrier": {"bar": "missed, with an error in a change of substrate of 0.63 eV, against a bar of 0.40 and 1.31 for predicting no change", "least_change_taken_as_resolved": "0.65 eV"}, "hole barrier": {"bar": "missed, with an error in a change of substrate of 0.80 eV, against a bar of 0.40 and 1.71 for predicting no change", "least_change_taken_as_resolved": "0.8 eV"}}, "failed": {"a barrier's change between two metals on one substrate": "an error of 0.44 eV, against a bar of 0.40 and 0.38 for predicting no change", "work of separation": "an error in a change of 1.04 J/m², against a bar of 0.45 and 0.54 for predicting no change"}}, "known_limit": "Against measurements of liquid metals on crystals with a gap, this method's works of separation did worse than predicting no change. They are those of ideal, clean faces, and can be many times the measured ones, above all on diamond, SiC and nitrides. Our DFT code often warns that a k-mesh, which is shifted off Γ, lacks the crystal's symmetry. For 107 bulk crystals with that warning, the HSE06 gaps were within 0.1 eV of VASP's. Its effect on the slabs is untested.", "warnings": ["Nothing tests how far the two crystals would react in time, or whether this interface could be grown. Other faces, endings or oxygen contents can give very different values."], "caution": "Some of these results are doubtful; see the notes after them.", "substrate": {"formula": "SiC", "space_group": "F-43m", "lattice_lengths_A": [4.35, 4.35, 4.35], "face": "(110)", "cells_in_the_ending": 1, "outer_planes_before_relaxing": "SiC, SiC at 1.5 Å", "on_the_relaxed_bare_face": "each element's outermost atom lies at a depth of 0.0 Å for C and 0.2 Å for Si", "hse06_gap_eV": 2.22, "r2scan_rvv10_gap_without_spin_orbit_coupling_eV": 1.68, "spin_orbit_coupling_included": false, "bare_ionisation_energy_eV": 6.72, "bare_electron_affinity_eV": 4.49}, "film": {"formula": "Cu2SnTe3", "space_group": "Imm2", "lattice_lengths_A": [4.349, 12.919, 6.039], "face": "(010)", "cells_in_the_ending": 1, "outer_planes_before_relaxing": "CuTe, SnTe at 2.3 Å", "on_the_relaxed_bare_face": "each element's outermost atom lies at a depth of 0.0 Å for Te, 0.7 Å for Cu and 2.4 Å for Sn", "note": "The lattice lengths are the unstrained crystal's, and the bare levels the strained film's.", "bare_work_function_eV": 4.56}, "fit": "1 cell of Cu₂SnTe₃(010) on 2 of SiC(110), with [100] along [001], in 26.8 Å² and 60 atoms; the film is strained by +1.9% and +0.0% in the plane and −0.8% along its normal", "values": {"electron_barrier_eV": -0.03, "hole_barrier_eV": 2.25, "work_of_separation_J_per_m2": 1.65, "shortest_distance_across_A": 1.93, "interface_dipole_eV": 0.1}, "standard_errors": {"electron_barrier_eV": 0.2, "hole_barrier_eV": 0.2, "interface_dipole_eV": 0.2}, "definitions": {"electron_barrier_eV": "The substrate's conduction edge less the Fermi level.", "hole_barrier_eV": "The Fermi level less the substrate's valence edge.", "work_of_separation_J_per_m2": "The energy to part the interface into two relaxed slabs, with the film still strained.", "shortest_distance_across_A": "The shortest distance between an atom of the substrate and one of the film.", "interface_dipole_eV": "How far joining raises the film's levels against the substrate's, from where a common vacuum level puts them.", "standard_errors": "Rough allowances for tied endings, a field in a slab, charge in r²SCAN's bands or a semimetal's gap on the k-mesh. They aren't statistical, and leave out the method's own error."}, "search": ["the learned potential PET-MAD, with D3's dispersion, relaxed 32 placings, and has a work of separation of 1.69 J/m² for this one", "SiC ends, before relaxing and in one cell of its face, in SiC, SiC at 1.5 Å", "Cu₂SnTe₃ ends, before relaxing and in one cell of its face, in CuTe, SnTe at 2.3 Å"], "other_endings": [], "bonding": "shortest distance across 1.93 Å (Cu–C, the film's atom first); contacts within 1.17 times their covalent radii and 0.7 Å of both atoms' shortest: Cu–C 3.7 per nm² at 1.93 Å, Te–C 3.7 per nm² at 2.27 Å, Te–Si 7.5 per nm² at 2.72–2.76 Å", "structure": {"cell_A": [[0.0, 4.35, 0.0], [-6.152, 0.0, 0.0], [0.0, 0.0, 43.2]], "symbols": "Si C Si C Si C Si C Si C Si C Si C Si C Si C Si C Si C Si C Si C Si C Si C Si C Si C Si C Si C Si C Si C Si C Si C Si C Te Cu Sn Te Cu Te Te Cu Sn Te Cu Te", "substrate_atoms": 48, "positions_from_the_learned_potential_A": [[-1.54, 1.95, 6.95], [-3.08, 1.13, 6.71], [-3.08, 0.0, 8.18], [-1.54, 3.29, 8.22], [-1.54, 2.17, 9.79], [-3.08, 1.08, 9.76], [-3.08, 0.0, 11.3], [-1.54, 3.27, 11.31], [-1.54, 2.18, 12.84], [-3.08, 1.09, 12.84], [-3.08, 0.0, 14.38], [-1.54, 3.26, 14.38], [-1.54, 2.18, 15.92], [-3.08, 1.09, 15.92], [-3.08, 0.0, 17.46], [-1.54, 3.26, 17.46], [-1.54, 2.17, 18.97], [-3.08, 1.09, 19.0], [-3.09, 4.35, 20.52], [-1.54, 3.27, 20.51], [-1.54, 2.15, 21.98], [-3.08, 1.09, 22.07], [-3.03, 4.32, 23.57], [-1.54, 3.19, 23.52], [-4.62, 1.95, 6.95], [-0.0, 1.13, 6.71], [-0.0, 0.0, 8.18], [-4.62, 3.29, 8.22], [-4.62, 2.17, 9.79], [-0.0, 1.08, 9.76], [-0.0, 0.0, 11.3], [-4.62, 3.27, 11.31], [-4.61, 2.18, 12.84], [0.0, 1.09, 12.84], [-6.15, 0.0, 14.38], [-4.61, 3.26, 14.38], [-4.61, 2.18, 15.92], [-6.15, 1.09, 15.92], [-6.15, 0.0, 17.46], [-4.61, 3.26, 17.46], [-4.62, 2.17, 18.99], [-6.15, 1.09, 19.0], [-6.14, 4.35, 20.52], [-4.62, 3.25, 20.55], [-4.61, 2.2, 22.13], [-0.0, 1.1, 22.07], [-0.05, 4.32, 23.56], [-4.62, 3.36, 23.7], [-4.64, 1.79, 36.49], [-3.59, 3.97, 35.77], [-6.02, 1.79, 34.12], [-1.71, 3.96, 34.08], [-3.12, 3.97, 31.91], [-4.48, 1.79, 31.79], [-1.44, 3.98, 29.98], [-0.11, 1.8, 29.93], [-2.75, 3.95, 27.47], [-4.67, 1.77, 27.79], [-4.75, 2.44, 25.39], [-1.5, 1.65, 25.13]], "relaxed_positions_A": [[-1.54, 1.95, 6.95], [-3.08, 1.13, 6.71], [-3.08, 0.0, 8.18], [-1.54, 3.29, 8.22], [-1.54, 2.17, 9.79], [-3.08, 1.08, 9.76], [-3.08, 0.0, 11.3], [-1.54, 3.27, 11.31], [-1.54, 2.18, 12.84], [-3.08, 1.09, 12.84], [-3.08, 0.0, 14.38], [-1.54, 3.26, 14.38], [-1.54, 2.18, 15.92], [-3.08, 1.09, 15.92], [-3.08, 0.0, 17.46], [-1.54, 3.26, 17.46], [-1.54, 2.18, 18.98], [-3.08, 1.09, 19.0], [-3.09, 4.35, 20.53], [-1.54, 3.27, 20.52], [-1.54, 2.15, 22.01], [-3.09, 1.09, 22.07], [-3.03, 4.31, 23.58], [-1.54, 3.18, 23.53], [-4.62, 1.95, 6.95], [-0.0, 1.13, 6.71], [-0.0, 0.0, 8.18], [-4.62, 3.29, 8.22], [-4.62, 2.17, 9.79], [-0.0, 1.08, 9.76], [-0.0, 0.0, 11.3], [-4.62, 3.27, 11.31], [-4.61, 2.18, 12.84], [0.0, 1.09, 12.84], [-6.15, 0.0, 14.38], [-4.61, 3.26, 14.38], [-4.61, 2.18, 15.92], [-6.15, 1.09, 15.92], [-6.15, 0.0, 17.46], [-4.61, 3.26, 17.46], [-4.62, 2.18, 19.0], [-6.15, 1.09, 19.0], [-6.14, 4.35, 20.53], [-4.62, 3.25, 20.56], [-4.62, 2.2, 22.14], [-0.0, 1.09, 22.07], [-0.06, 4.31, 23.57], [-4.62, 3.36, 23.71], [-4.6, 1.81, 36.51], [-3.54, 3.99, 35.79], [-5.97, 1.81, 34.14], [-1.67, 3.98, 34.1], [-3.08, 3.99, 31.93], [-4.44, 1.81, 31.81], [-1.39, 4.0, 30.02], [-0.06, 1.82, 29.95], [-2.67, 4.04, 27.54], [-4.64, 1.86, 27.81], [-4.69, 2.44, 25.4], [-1.58, 1.62, 25.17]], "largest_force_eV_per_A": 0.036}, "notes_on_the_results": {"warnings": ["Alone, the slab of SiC has states deep in its gap, as a face that isn't fully reconstructed does. Its bare levels, the dipole and the work may therefore be far from a real surface's, and so may the line-up where the crystals hardly bond.", "The Fermi level has reached r²SCAN's own conduction band, whose carriers hold it back, so the barriers are less sure. The edges are read just behind the relaxed atoms.", "A negative barrier's size isn't reliable, since the edges were corrected after the charge had settled, and the k-mesh misses the band's extremum. It means that there is little or no barrier, and that the other is about the gap.", "Cu₂SnTe₃ has few states at its Fermi level, which its faces, strain or doping can therefore move, and it's calculated without spin–orbit coupling.", "The joined cell has rearranged, moving an atom of Te in Cu₂SnTe₃ by 2.0 Å, and another search could end elsewhere."]}, "run_times": ["structure search with the learned potential PET-MAD and D3 (60 atoms): 144 s on 16 vCPUs (Intel Xeon).", "r²SCAN+rVV10 potentials and edges of a bulk crystal in our DFT code (2 atoms): 6 s on 16 vCPUs (Intel Xeon).", "HSE06 band edges of a bulk crystal in our DFT code (2 atoms): 8 s on 16 vCPUs (Intel Xeon).", "r²SCAN+rVV10 relaxation of a slab in our DFT code, 3 runs (12 to 60 atoms): 17 to 90 s each on 16 vCPUs (AMD EPYC).", "r²SCAN+rVV10 single point of a slab in our DFT code, 3 runs (12 to 60 atoms): 30 to 160 s each on 16 vCPUs (AMD EPYC)."]}